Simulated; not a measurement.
{"material": "Cmcm La₃TaO₇(001) on F-43m LuNiSb(110)", "family": "junctions of semiconductors and insulators", "design": {"substrate": "LuNiSb", "film": "La3TaO7", "fit": 1}, "method": "One abrupt interface between two stoichiometric slabs in vacuum, at 0 K, with the film strained to the substrate. Indices are on the axes of each space group's standard setting. Each crystal was relaxed beforehand in r²SCAN+rVV10 in VASP. The learned potential PET-MAD ranked its faces and endings, and with D3 chose the arrangement, and but for magnetic metals and some other magnets set the film's thinning and inner displacements and each slab's far face, which DFT holds as they are. r²SCAN+rVV10 in our DFT code (PAW, 480 eV, dipole correction) relaxed up to 6 Å on each side of the interface, and the same atoms of each slab alone, for up to three pairs of endings. The values are those of the pair with the highest work of separation less the cost of its two cuts, which is the potential's less what the bare slabs gain in DFT. Band edges are those of the unstrained bulk crystals in HSE06, plus any spin–orbit shift from r²SCAN in VASP, lined up by the atoms' potentials in each slab's middle, and followed to the interface along any field there.", "check_against_measurements": {"summary": "The valence offsets were compared with published measurements on 103 pairs, whatever face was measured, and the conduction offsets on 40, many of them derived from measured gaps. They were 0.91 and 0.93 eV off (root mean square). Half of the valence offsets were within 0.38 eV, but 19 missed by over 1 eV, and the worst by 3.9 eV. Sorted afterwards, those with a face that is said to be made neutral by a partly filled plane, or with a warning of a field, did no better than predicting no change, and those with a gap of over 6 eV were about 1.2 eV off. The work and the dipole are unchecked. About a fifth of the library was added after this comparison: most of its magnets, ordered alloys and semimetals, every crystal of over 24 atoms, and those with Pr, Nd or a noble gas.", "properties": {"valence offset": {"bar": "missed, with a mean error in a change of 0.92 eV, against a bar of 0.35 and 1.76 for predicting no change", "least_change_taken_as_resolved": "0.95 eV"}, "conduction offset": {"bar": "missed, with a mean error in a change of 0.70 eV, against a bar of 0.35 and 1.42 for predicting no change", "least_change_taken_as_resolved": "0.95 eV"}}}, "known_limit": "Where our DFT code holds a lanthanide's 4f shell in the core, it uses pslibrary's PAW files with an added f projector. That projector was set by agreement with VASP, so a repeat in VASP isn't wholly independent.", "warnings": ["The 4f electrons of Lu are held in the core, as for a trivalent atom, by pslibrary's PAW files with an added f projector that was set by agreement with VASP.", "Nothing tests how far the two crystals would react in time, or whether this interface could be grown. Other faces, endings or oxygen contents can give very different values."], "caution": "Some of these results are doubtful; see the notes after them.", "substrate": {"formula": "LuNiSb", "space_group": "F-43m", "lattice_lengths_A": [6.199, 6.199, 6.199], "face": "(110)", "cells_in_the_ending": 1, "outer_planes_before_relaxing": "LuNiSb, LuNiSb at 2.2 Å", "on_the_relaxed_bare_face": "each element's outermost atom lies at a depth of 0.0 Å for Sb, 0.1 Å for Lu and 0.3 Å for Ni", "hse06_gap_eV": 0.34, "r2scan_rvv10_gap_without_spin_orbit_coupling_eV": 0.32, "spin_orbit_coupling_included": true, "bare_ionisation_energy_eV": 3.82, "bare_electron_affinity_eV": 3.48}, "film": {"formula": "La3TaO7", "space_group": "Cmcm", "lattice_lengths_A": [11.17, 7.529, 7.749], "face": "(001)", "cells_in_the_ending": 1, "outer_planes_before_relaxing": "LaTaO₂, O₂ at 0.5 Å, La₂O₃ at 2.2 Å", "on_the_relaxed_bare_face": "each element's outermost atom lies at a depth of 0.0 Å for O, 1.1 Å for La and 1.2 Å for Ta", "note": "The lattice lengths are the unstrained crystal's, and the bare levels the strained film's.", "hse06_gap_eV": 4.93, "r2scan_rvv10_gap_without_spin_orbit_coupling_eV": 3.94, "spin_orbit_coupling_included": true, "bare_ionisation_energy_eV": 7.19, "bare_electron_affinity_eV": 2.26}, "fit": "2 cells of La₃TaO₇(001) on 3 of LuNiSb(110), with [010] along [1-1-2], in 81.5 Å² and 209 atoms; the film is strained by +0.8% and −3.9% in the plane and +1.7% along its normal", "values": {"valence_offset_eV": -3.56, "conduction_offset_eV": 1.02, "work_of_separation_J_per_m2": 1.54, "shortest_distance_across_A": 2.02, "interface_dipole_eV": -0.2, "alignment": "straddling (type I), with the lower conduction edge in LuNiSb and the higher valence edge in LuNiSb"}, "standard_errors": {}, "definitions": {"valence_offset_eV": "The film's valence edge less the substrate's.", "conduction_offset_eV": "The film's conduction edge less the substrate's.", "work_of_separation_J_per_m2": "The energy to part the interface into two relaxed slabs, with the film still strained.", "shortest_distance_across_A": "The shortest distance between an atom of the substrate and one of the film.", "interface_dipole_eV": "How far joining raises the film's levels against the substrate's, from where a common vacuum level puts them."}, "search": ["the learned potential PET-MAD, with D3's dispersion, relaxed 64 placings of 2 pairs of endings, and has a work of separation of 1.50 J/m² for this one", "LuNiSb ends, before relaxing and in one cell of its face, in LuNiSb, LuNiSb at 2.2 Å", "La₃TaO₇ ends, before relaxing and in one cell of its face, in LaTaO₂, O₂ at 0.5 Å, La₂O₃ at 2.2 Å"], "other_endings": ["in the same DFT with La₃TaO₇ ending in La₂O₃, LaTaO₂ at 1.8 Å, O₂ at 2.2 Å, which ranks 0.40 J/m² behind: valence offset −3.65 eV, conduction offset +0.93 eV, dipole −2.48 eV and work of separation 1.18 J/m², with a bare ionisation energy of 4.99 eV for La₃TaO₇ and O–Lu nearest across (its joined cell's furthest atom, of Lu, moved 1.06 Å)"], "bonding": "shortest distance across 2.02 Å (O–Ni, the film's atom first); contacts within 1.17 times their covalent radii and 0.7 Å of both atoms' shortest: O–Ni 1.2 per nm² at 2.02 Å, O–Lu 6.1 per nm² at 2.13–2.35 Å, Ta–Ni 1.2 per nm² at 2.62 Å, Ta–Sb 1.2 per nm² at 3.05 Å, La–Sb 3.7 per nm² at 3.17–3.57 Å, La–Ni 1.2 per nm² at 3.76 Å", "structure": {"cell_A": [[4.383, 6.199, 0.0], [-8.766, 6.199, 0.0], [0.0, 0.0, 56.0]], "symbols": "Lu Ni Sb Lu Ni Sb Lu Ni Sb Lu Ni Sb Lu Ni Sb Lu Ni Sb Lu Ni Sb Lu Ni Sb Lu Ni Sb Lu Ni Sb Lu Ni Sb Lu Ni Sb Lu Ni Sb Lu Ni Sb Lu Ni Sb Lu Ni Sb Lu Ni Sb Lu Ni Sb Lu Ni Sb Lu Ni Sb Lu Ni Sb Lu Ni Sb Lu Ni Sb Lu Ni Sb Lu Ni Sb Lu Ni Sb Lu Ni Sb Lu Ni Sb Lu Ni Sb Lu Ni Sb Lu Ni Sb Lu Ni Sb Lu Ni Sb La La O O O O O La Ta O O La La O O O O O La Ta O O La La O O O O O La Ta O O La La O O O O O La Ta O O La La O O O O O La Ta O O La La O O O O O La Ta O O La La O O O O O La Ta O O La La O O O O O La Ta O O La La O O O O O La Ta O O La La O O O O O La Ta O O", "substrate_atoms": 99, "positions_from_the_learned_potential_A": [[-4.38, 6.21, 7.03], [-2.19, 10.8, 7.18], [-4.38, 9.32, 6.94], [-2.19, 9.29, 9.21], [-4.38, 7.73, 9.23], [-2.19, 6.21, 9.22], [-4.38, 6.19, 11.42], [-2.19, 10.85, 11.41], [-4.38, 9.29, 11.42], [-2.19, 9.3, 13.6], [-4.38, 7.75, 13.6], [-2.19, 6.2, 13.6], [-4.38, 12.4, 15.79], [-2.19, 10.85, 15.79], [-4.38, 9.3, 15.79], [-2.19, 9.3, 17.98], [-4.38, 7.75, 17.98], [-2.19, 6.2, 17.98], [-4.38, 6.2, 20.18], [-2.19, 10.85, 20.18], [-4.38, 9.3, 20.18], [-2.19, 9.3, 22.37], [-4.38, 7.75, 22.37], [-2.19, 6.2, 22.37], [-4.4, 6.19, 24.55], [-2.21, 10.86, 24.53], [-4.41, 9.3, 24.54], [-2.17, 9.28, 26.66], [-4.41, 7.74, 26.66], [-2.2, 6.22, 26.7], [-4.35, 6.16, 28.96], [-2.11, 10.75, 28.87], [-4.4, 9.32, 28.75], [0.0, 0.01, 7.03], [2.19, 4.6, 7.18], [-0.0, 3.12, 6.94], [-6.57, 9.29, 9.21], [-0.0, 1.53, 9.23], [-6.57, 6.21, 9.22], [-4.38, 12.39, 11.42], [2.19, 4.65, 11.41], [-0.0, 3.09, 11.42], [-6.57, 9.3, 13.6], [0.0, 1.55, 13.6], [-6.57, 6.2, 13.6], [-0.0, 6.2, 15.79], [2.19, 4.65, 15.79], [0.0, 3.1, 15.79], [-6.57, 9.3, 17.98], [0.0, 1.55, 17.98], [-6.57, 6.2, 17.98], [0.0, 0.0, 20.18], [2.19, 4.65, 20.18], [0.0, 3.1, 20.18], [-6.57, 9.3, 22.37], [-0.0, 1.55, 22.37], [-6.57, 6.2, 22.37], [-0.01, 0.01, 24.62], [2.19, 4.65, 24.58], [0.02, 3.09, 24.56], [2.15, 3.14, 26.81], [0.02, 1.49, 26.87], [-6.6, 6.21, 26.82], [-8.53, 6.04, 29.8], [1.98, 4.75, 29.2], [-0.02, 3.14, 28.98], [0.0, 6.21, 7.03], [-2.19, 4.6, 7.18], [-4.38, 3.12, 6.94], [-2.19, 3.09, 9.21], [-0.0, 7.73, 9.23], [2.19, 6.21, 9.22], [-0.0, 6.19, 11.42], [-2.19, 4.65, 11.41], [-0.0, 9.29, 11.42], [-2.19, 3.1, 13.6], [-0.0, 7.75, 13.6], [2.19, 6.2, 13.6], [-4.38, 6.2, 15.79], [-2.19, 4.65, 15.79], [-0.0, 9.3, 15.79], [-2.19, 3.1, 17.98], [-0.0, 7.75, 17.98], [2.19, 6.2, 17.98], [0.0, 6.2, 20.18], [-2.19, 4.65, 20.18], [-0.0, 9.3, 20.18], [-2.19, 3.1, 22.37], [0.0, 7.75, 22.37], [2.19, 6.2, 22.37], [0.03, 6.19, 24.56], [-2.18, 4.65, 24.53], [-4.37, 3.1, 24.51], [-2.16, 3.08, 26.7], [0.02, 7.76, 26.66], [2.22, 6.21, 26.88], [-0.12, 6.39, 28.96], [-2.15, 4.58, 28.7], [-4.34, 3.16, 28.86], [-3.3, 5.04, 49.01], [-7.02, 7.67, 49.01], [-5.77, 5.49, 49.06], [-0.44, 0.97, 49.02], [-3.05, 2.8, 49.03], [-3.63, 10.86, 47.42], [-1.42, 9.3, 47.41], [-1.57, 2.12, 47.21], [-6.08, 5.05, 47.2], [-4.15, 5.37, 46.88], [-6.43, 6.98, 46.88], [-4.55, 11.44, 45.17], [-0.56, 8.62, 45.16], [-6.33, 4.71, 45.18], [-2.69, 2.94, 45.2], [-0.43, 1.34, 45.2], [-4.14, 5.45, 43.47], [-6.31, 7.04, 43.46], [-1.67, 1.99, 43.22], [-6.05, 5.09, 43.22], [-3.59, 10.93, 42.98], [-1.42, 9.34, 42.99], [-3.16, 4.96, 41.25], [-7.15, 7.77, 41.25], [-5.8, 5.45, 41.25], [-0.64, 1.04, 41.25], [-2.9, 2.65, 41.25], [-3.59, 10.93, 39.53], [-1.42, 9.34, 39.52], [-1.67, 1.99, 39.28], [-6.05, 5.09, 39.28], [-4.14, 5.45, 39.04], [-6.31, 7.04, 39.04], [-4.57, 11.42, 37.31], [-0.58, 8.61, 37.31], [-6.32, 4.74, 37.31], [-2.7, 2.93, 37.31], [-0.43, 1.32, 37.31], [-4.13, 5.45, 35.57], [-6.3, 7.06, 35.62], [-1.62, 2.02, 35.32], [-6.09, 5.1, 35.31], [-3.61, 11.04, 35.07], [-1.41, 9.37, 35.1], [-3.25, 4.93, 33.36], [-7.14, 7.77, 33.33], [-5.81, 5.57, 33.39], [-0.72, 1.13, 33.22], [-3.01, 2.64, 33.46], [-3.67, 10.78, 31.67], [-1.39, 9.43, 31.99], [-2.07, 1.95, 31.42], [-6.11, 5.01, 31.35], [-4.35, 5.97, 31.12], [-7.03, 6.8, 31.13], [3.28, 5.04, 49.01], [-0.44, 7.67, 49.01], [0.8, 5.49, 49.06], [-2.64, 7.17, 49.02], [-5.24, 9.0, 49.03], [-1.44, 4.66, 47.42], [0.77, 3.1, 47.41], [-3.76, 8.32, 47.21], [0.49, 5.05, 47.2], [2.42, 5.37, 46.88], [0.14, 6.98, 46.88], [-2.36, 5.24, 45.17], [1.63, 2.42, 45.16], [0.25, 4.71, 45.18], [-4.88, 9.14, 45.2], [-2.62, 7.54, 45.2], [2.44, 5.45, 43.47], [0.26, 7.04, 43.46], [-3.86, 8.19, 43.22], [0.52, 5.09, 43.22], [-1.4, 4.73, 42.98], [0.78, 3.14, 42.99], [3.42, 4.96, 41.25], [-0.57, 7.77, 41.25], [0.77, 5.45, 41.25], [-2.83, 7.24, 41.25], [-5.1, 8.85, 41.25], [-1.4, 4.73, 39.53], [0.78, 3.14, 39.52], [-3.86, 8.19, 39.28], [0.52, 5.09, 39.28], [2.44, 5.45, 39.04], [0.26, 7.04, 39.04], [-2.38, 5.22, 37.31], [1.61, 2.41, 37.31], [0.26, 4.74, 37.31], [-4.89, 9.13, 37.31], [-2.62, 7.52, 37.31], [2.44, 5.43, 35.58], [0.22, 7.01, 35.66], [-3.94, 8.07, 35.42], [0.53, 5.08, 35.35], [-1.41, 4.73, 35.05], [0.74, 3.13, 35.1], [3.38, 4.95, 33.31], [-0.59, 7.68, 33.49], [0.82, 5.58, 33.39], [-2.79, 7.15, 33.46], [-4.96, 8.82, 33.48], [-1.22, 4.19, 32.0], [1.74, 3.54, 32.1], [-3.6, 8.42, 31.69], [0.47, 4.78, 31.53], [2.68, 5.88, 30.73], [0.08, 6.69, 31.12]], "relaxed_positions_A": [[-4.38, 6.21, 7.03], [-2.19, 10.8, 7.18], [-4.38, 9.32, 6.94], [-2.19, 9.29, 9.21], [-4.38, 7.73, 9.23], [-2.19, 6.21, 9.22], [-4.38, 6.19, 11.42], [-2.19, 10.85, 11.41], [-4.38, 9.29, 11.42], [-2.19, 9.3, 13.6], [-4.38, 7.75, 13.6], [-2.19, 6.2, 13.6], [-4.38, 12.4, 15.79], [-2.19, 10.85, 15.79], [-4.38, 9.3, 15.79], [-2.19, 9.3, 17.98], [-4.38, 7.75, 17.98], [-2.19, 6.2, 17.98], [-4.38, 6.2, 20.18], [-2.19, 10.85, 20.18], [-4.38, 9.3, 20.18], [-2.19, 9.3, 22.37], [-4.38, 7.75, 22.37], [-2.19, 6.2, 22.37], [-4.41, 6.19, 24.55], [-2.21, 10.85, 24.53], [-4.41, 9.29, 24.53], [-2.18, 9.27, 26.65], [-4.41, 7.72, 26.65], [-2.21, 6.22, 26.71], [-4.37, 6.15, 28.95], [-2.09, 10.71, 28.86], [-4.37, 9.3, 28.73], [0.0, 0.01, 7.03], [2.19, 4.6, 7.18], [-0.0, 3.12, 6.94], [-6.57, 9.29, 9.21], [-0.0, 1.53, 9.23], [-6.57, 6.21, 9.22], [-4.38, 12.39, 11.42], [2.19, 4.65, 11.41], [-0.0, 3.09, 11.42], [-6.57, 9.3, 13.6], [0.0, 1.55, 13.6], [-6.57, 6.2, 13.6], [0.0, 6.2, 15.79], [2.19, 4.65, 15.79], [0.0, 3.1, 15.79], [-6.57, 9.3, 17.98], [0.0, 1.55, 17.98], [-6.57, 6.2, 17.98], [0.0, 0.0, 20.18], [2.19, 4.65, 20.18], [0.0, 3.1, 20.18], [-6.57, 9.3, 22.37], [0.0, 1.55, 22.37], [-6.57, 6.2, 22.37], [-0.01, 0.0, 24.61], [2.2, 4.65, 24.57], [0.02, 3.09, 24.56], [2.15, 3.13, 26.79], [0.01, 1.5, 26.82], [-6.62, 6.21, 26.82], [-8.51, 6.04, 29.81], [2.0, 4.77, 29.2], [0.0, 3.12, 28.99], [0.0, 6.21, 7.03], [-2.19, 4.6, 7.18], [-4.38, 3.12, 6.94], [-2.19, 3.09, 9.21], [-0.0, 7.73, 9.23], [2.19, 6.21, 9.22], [-0.0, 6.19, 11.42], [-2.19, 4.65, 11.41], [-0.0, 9.29, 11.42], [-2.19, 3.1, 13.6], [0.0, 7.75, 13.6], [2.19, 6.2, 13.6], [-4.38, 6.2, 15.79], [-2.19, 4.65, 15.79], [0.0, 9.3, 15.79], [-2.19, 3.1, 17.98], [0.0, 7.75, 17.98], [2.19, 6.2, 17.98], [0.0, 6.2, 20.18], [-2.19, 4.65, 20.18], [0.0, 9.3, 20.18], [-2.19, 3.1, 22.37], [0.0, 7.75, 22.37], [2.19, 6.2, 22.37], [0.03, 6.19, 24.56], [-2.18, 4.65, 24.53], [-4.37, 3.1, 24.52], [-2.16, 3.08, 26.69], [0.02, 7.74, 26.65], [2.23, 6.2, 26.86], [-0.08, 6.36, 28.93], [-2.15, 4.57, 28.7], [-4.32, 3.14, 28.86], [-3.3, 5.04, 49.01], [-7.02, 7.67, 49.01], [-5.78, 5.49, 49.06], [-0.45, 0.97, 49.02], [-3.05, 2.8, 49.03], [-3.64, 10.86, 47.42], [-1.43, 9.29, 47.41], [-1.58, 2.12, 47.22], [-6.09, 5.05, 47.2], [-4.16, 5.37, 46.88], [-6.44, 6.98, 46.88], [-4.56, 11.44, 45.17], [-0.57, 8.62, 45.17], [-6.34, 4.71, 45.18], [-2.7, 2.94, 45.2], [-0.44, 1.34, 45.2], [-4.14, 5.45, 43.47], [-6.32, 7.04, 43.47], [-1.67, 1.99, 43.23], [-6.06, 5.09, 43.22], [-3.6, 10.93, 42.98], [-1.42, 9.34, 42.99], [-3.16, 4.96, 41.26], [-7.15, 7.77, 41.26], [-5.81, 5.45, 41.26], [-0.64, 1.04, 41.26], [-2.91, 2.65, 41.26], [-3.6, 10.93, 39.53], [-1.42, 9.34, 39.52], [-1.67, 1.99, 39.29], [-6.06, 5.09, 39.28], [-4.14, 5.45, 39.04], [-6.32, 7.04, 39.05], [-4.57, 11.42, 37.31], [-0.58, 8.61, 37.31], [-6.32, 4.74, 37.31], [-2.71, 2.93, 37.31], [-0.44, 1.32, 37.32], [-4.13, 5.45, 35.57], [-6.29, 7.07, 35.61], [-1.64, 2.02, 35.31], [-6.09, 5.1, 35.33], [-3.61, 11.09, 35.05], [-1.42, 9.37, 35.09], [-3.25, 4.92, 33.34], [-7.15, 7.78, 33.34], [-5.78, 5.57, 33.37], [-0.71, 1.14, 33.22], [-3.02, 2.62, 33.44], [-3.67, 10.8, 31.61], [-1.41, 9.42, 31.96], [-2.09, 1.94, 31.38], [-6.12, 5.03, 31.4], [-4.33, 5.93, 31.08], [-7.0, 6.8, 31.11], [3.27, 5.04, 49.01], [-0.45, 7.67, 49.01], [0.8, 5.49, 49.06], [-2.64, 7.17, 49.02], [-5.24, 9.0, 49.03], [-1.45, 4.66, 47.42], [0.76, 3.1, 47.41], [-3.77, 8.32, 47.22], [0.49, 5.05, 47.2], [2.42, 5.37, 46.88], [0.14, 6.98, 46.88], [-2.37, 5.24, 45.17], [1.62, 2.42, 45.17], [0.24, 4.71, 45.18], [-4.89, 9.14, 45.2], [-2.63, 7.54, 45.2], [2.43, 5.45, 43.47], [0.26, 7.04, 43.47], [-3.87, 8.19, 43.23], [0.51, 5.09, 43.22], [-1.4, 4.73, 42.98], [0.77, 3.14, 42.99], [3.41, 4.96, 41.26], [-0.58, 7.77, 41.26], [0.77, 5.45, 41.26], [-2.83, 7.24, 41.26], [-5.1, 8.85, 41.26], [-1.4, 4.73, 39.53], [0.77, 3.14, 39.52], [-3.87, 8.19, 39.29], [0.51, 5.09, 39.28], [2.43, 5.45, 39.04], [0.25, 7.04, 39.05], [-2.38, 5.22, 37.31], [1.61, 2.41, 37.31], [0.25, 4.74, 37.31], [-4.9, 9.13, 37.31], [-2.63, 7.52, 37.32], [2.44, 5.43, 35.56], [0.21, 7.01, 35.64], [-3.94, 8.06, 35.41], [0.52, 5.08, 35.35], [-1.41, 4.74, 35.06], [0.74, 3.13, 35.1], [3.36, 4.98, 33.28], [-0.6, 7.67, 33.47], [0.81, 5.57, 33.38], [-2.81, 7.15, 33.44], [-4.98, 8.85, 33.49], [-1.25, 4.19, 31.98], [1.75, 3.54, 32.05], [-3.66, 8.41, 31.68], [0.46, 4.77, 31.52], [2.7, 5.9, 30.72], [0.05, 6.65, 31.06]], "largest_force_eV_per_A": 0.069}, "notes_on_the_results": {"warnings": ["The joined cell has next to no gap in r²SCAN, so the offsets depend on how the states there are filled.", "The crystals have begun to react or mix, and the values include that. These atoms have lost at least half of their shortest bonds to their own crystal, and are bonded to the other: 1 O of La₃TaO₇ (from Ta to Ni).", "Alone, the slab of La₃TaO₇ has rearranged, moving an atom of O by 2.0 Å. Its bare levels are that slab's, and the work is measured against it."]}, "run_times": ["structure search with the learned potential PET-MAD and D3 (209 atoms): 743 s on 16 vCPUs (AMD EPYC).", "r²SCAN+rVV10 potentials and edges of a bulk crystal in our DFT code (3 atoms): 5 s on 16 vCPUs (AMD EPYC).", "HSE06 band edges of a bulk crystal in our DFT code (3 atoms): 75 s on 16 vCPUs (AMD EPYC).", "r²SCAN+rVV10 potentials and edges of a bulk crystal in our DFT code (22 atoms): 7 s on 16 vCPUs (AMD EPYC).", "HSE06 band edges of a bulk crystal in our DFT code (22 atoms): 7 s on 60 vCPUs (AMD EPYC).", "r²SCAN+rVV10 relaxation of a slab in our DFT code, 5 runs (99 to 209 atoms): 812 to 27,773 s each on 16 vCPUs (AMD EPYC, Intel Xeon).", "r²SCAN+rVV10 single point of a slab in our DFT code, 2 runs (209 atoms): 1,918 to 5,429 s each on 60 vCPUs (Intel Xeon).", "r²SCAN+rVV10 single point of a slab in our DFT code (99 atoms): 567 s on 16 vCPUs (AMD EPYC).", "r²SCAN+rVV10 relaxation of a slab in our DFT code, 2 runs (110 atoms): 217 to 230 s each on 16 vCPUs (Intel Xeon).", "r²SCAN+rVV10 single point of a slab in our DFT code, 2 runs (110 atoms): 64 to 75 s each on 16 vCPUs (Intel Xeon)."]}